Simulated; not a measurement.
{"reaction": "MoOF4 + HOSiH2OSiH2OH → Mo(OSiH2OSiH2OH)(OH)F4", "site": "HOSiH2OSiH2OH stands for a pair of neighbouring silanols. The surface is silica.", "what": "Addition across Mo=O. It breaks H–O, and makes Mo–O and H–O.", "about": "In area-selective deposition, unwanted growth often starts at a few sites or flaws of the surface that should stay bare. This is one first reaction at such a site, of a precursor, a fragment of one, an inhibitor, a co-reactant or a by-product. The second reactant is a small molecule that stands for one site of a surface, and its other groups only cap the bonds that would go on into the solid. It's free in the gas, so it lacks the solid's stiffness, crowding and neighbouring sites, and a cap that bends round and binds can set a value or a trend. Each molecule is taken as a monomer, though some dimerise, as many of Al's do. The entropies and rates are those of two free molecules, so they don't give a chance of sticking to a surface. The reaction was listed by rule, so the same pair may react faster in another way, and its molecules may never have been made. A complex may be held by a cap, and needn't be the lowest. Formulas show which atoms were joined at the start, and no multiple bonds.", "method": {"program": "PySCF 2.15.1, in Gaussian basis sets with density fitting. Elements beyond Kr have scalar-relativistic core potentials, and lighter ones no relativity.", "search": "The learned potential OrbMol-v2 searched each molecule's shapes, conformers and spins. It sought the path from random guesses with the bonds half made, and by drawing the free molecules together, and followed each saddle down on both sides. Isomers of one complex are taken to interconvert freely.", "structures": "The lowest few forms of each molecule and the lowest path's saddles were relaxed in ωB97X-D3(BJ), in def2-TZVP with def2-SVP on C and H. So were that path's intermediates, and the reactants' complex and the deepest one where the potential binds them by over 34 kJ/mol, in one whole spin. That functional also gave the harmonic vibrations (by finite differences), the dipoles, the Mayer bond orders and the Hirshfeld charges, whose free atoms are spherical, spin-restricted Hartree–Fock ones. A structure that is marked as repeated is ωB97X-V's instead, as are its vibrations.", "energies": "Single points on those structures in def2-TZVPD, with no counterpoise correction. ωB97M-V is the main method, and each molecule has the spin that is lowest in it. Open shells are unrestricted, and so is a singlet saddle, pair's complex or molecule with a partly filled d shell, where ωB97X-D3(BJ) finds that lower. Those states were tested for stability only in that functional, from which the others start. The d⁰ molecules of Cr, Ru and Os were tested too, unless a doubt says otherwise, but are taken as open shells only where all four functionals prefer that by 8 kJ/mol or more, since exact exchange favours it. Other singlet molecules are restricted and untested. r²SCAN has no exact exchange, and usually puts barriers too low. Spin–orbit coupling is left out, but for the levels of free O, OH and halogen atoms, which are from separate first-order PBE0 runs in our DFT code.", "thermal_terms": "Ideal gases at 1 bar, of rigid rotors with unscaled harmonic vibrations, each in one conformer. The entropy of modes under about 100 cm⁻¹ is damped by Grimme's formula. All the methods share these terms.", "rates": "Transition-state theory from the free reactants over each saddle, with Eckart's tunnelling. That is in series with their meeting, as hard spheres 5 Å across, and with the products' parting, by detailed balance with such a meeting (or for a single product, with its falling apart at kT/h). They're forward rates, in the limit of high pressure, with any complex in a steady state. An error of 10 kJ/mol changes one eightfold at 300 °C. The shared entropies' error can be tenfold too, and isn't in the spread."}, "known_errors": ["Against measurements on small molecules, ωB97M-V missed three of our five marks. Its reaction enthalpies are off by 7 kJ/mol on average (8%) in 27 cases with no transition metal, which passed, and by 20 (24%) in 14 with one, which missed. Its 16 rates of abstraction are off threefold on average, which passed. Its 12 other rates are off twentyfold, and their changes between like cases by 106%, which missed. The worst are its only two of transition metals: Ti(NMe2)4 with NH3 is ten million times too slow, for no known reason, and Fe(CO)4 with H2, which changes spin, 20,000 times too fast. Its 20 activation energies are off by 7 kJ/mol (42%), which missed. In that order CCSD(T), which lacks that Ti case, is off by 6%, 16%, elevenfold, eightfold and 21%. Four more cases have no calculated rate. Nearly all the rates are of silanes and germanes, and none is of Mo, W, Ru, Rh or Ir, nor of an exchange between centres, a silylation, an addition to an oxo or a transfer of O.", "DFT refines only the potential's lowest saddle for a stage, unless that fails. ", "No site's model was checked against a measurement on a surface. So a small difference between two sites may be chance."], "molecules": {"MoOF4": {"spin": "singlet", "charges_e": ["Mo +1.13"], "dipole_D": 0.24, "symmetry_number": 4}, "HOSiH2OSiH2OH": {"spin": "singlet", "reacting_bonds": ["H–O 0.97 Å, order 0.93"], "dipole_D": 2.44, "symmetry_number": 1}, "Mo(OSiH2OSiH2OH)(OH)F4": {"spin": "singlet", "reacting_bonds": ["Mo–O 1.83 Å, order 1.02", "H–O 1.00 Å, order 0.86"], "charges_e": ["Mo +1.09"], "dipole_D": 4.66, "symmetry_number": 1}}, "the_parted_bond_in_the_product": "H–O 3.13 Å, order 0.00", "reaction_enthalpy_at_298_K_kJ_mol": {"ωB97M-V": 0.8, "PW6B95-D3(BJ)": -7.6, "PBE0-D3(BJ)": -9.8, "r²SCAN-D4": -27.5, "range": "28.3 kJ/mol, 248% of their mean size", "signs": "too near zero to tell"}, "of_which_zero_point_kJ_mol": 6.3, "reaction_entropy_at_298_K_J_mol_K": -193.5, "ωB97M-V_reaction_free_energy_at_1_bar_kJ_mol": {"200 °C": 93.2, "300 °C": 112.8, "400 °C": 132.3}, "paths": [{"whole_spin": "singlet", "tries": 200, "stages": [{"repeated": "So it was repeated in ωB97X-V, which gave any structure and vibrations here. ", "saddle_between": "the reactants' complex and the product, by descents on the potential, whose saddle is like this one", "imaginary_mode_cm-1": "1334i", "enthalpy_over_the_free_reactants_at_298_K_kJ_mol": {"signs": "agree"}, "of_which_zero_point_kJ_mol": -5.0, "entropy_at_298_K_J_mol_K": -182.9, "parting": ["H–O 1.31 Å, order 0.31"], "forming": ["Mo–O 2.04 Å, order 0.69", "H–O 1.14 Å, order 0.57"], "charge_on_the_first_reactants_atoms_e": 0.05, "structure_Å": "Mo 0.00 0.00 0.00; F -0.82 1.50 -0.62; F -0.52 0.54 1.67; F 1.72 0.39 0.55; F 0.76 -0.10 -1.69; O -1.24 -1.21 -0.26; O 3.33 -1.43 -2.32; H 2.58 -0.82 -2.33; Si 4.17 -1.61 -0.93; H 4.57 -0.30 -0.36; H 5.33 -2.46 -1.26; O 3.29 -2.40 0.21; Si 2.07 -2.47 1.27; H 1.75 -3.88 1.57; H 2.38 -1.69 2.49; O 0.68 -1.83 0.60; H -0.54 -2.02 0.15"}], "lowest_complexes_found": [{"what": "the reactants' complex", "enthalpy_over_the_free_reactants_at_298_K_kJ_mol": {"ωB97M-V": -79.1, "PW6B95-D3(BJ)": -76.9, "PBE0-D3(BJ)": -72.1, "r²SCAN-D4": -75.9, "range": "7.0 kJ/mol, 9% of their mean size", "signs": "agree"}, "entropy_at_298_K_J_mol_K": -177.7, "parting": ["H–O 0.97 Å, order 0.90"], "forming": ["Mo–O 2.37 Å, order 0.28", "H–O 4.45 Å, order 0.00"], "charge_on_the_first_reactants_atoms_e": -0.07}]}], "doubts": ["Some of these results are doubtful; see the notes after them."], "notes_on_the_results": {"doubts": ["The proton passes straight from the first OH. "]}, "run_times": ["search over shapes, conformers and spins, with the learned potential OrbMol-v2, 3 runs (6 to 17 atoms): 22 to 84 s each on 4 vCPUs (AMD EPYC, Intel Xeon).", "ωB97X-D3(BJ) relaxations and vibrations, and single points in four functionals, in PySCF, 2 runs (6 to 11 atoms): 175 to 267 s each on 8 vCPUs (AMD EPYC).", "ωB97X-D3(BJ) relaxations and vibrations, and single points in four functionals, in PySCF (17 atoms): 2,109 s on 16 vCPUs (AMD EPYC).", "search for a reaction's path, with the learned potential OrbMol-v2, 2 runs (17 atoms): 365 to 472 s each on 16 vCPUs (AMD EPYC, Intel Xeon).", "ωB97X-D3(BJ) saddle search and vibrations, and single points in four functionals, in PySCF (17 atoms): 3,183 s on 16 vCPUs (AMD EPYC).", "ωB97X-V saddle search and vibrations, and single points in four functionals, in PySCF (17 atoms): 2,286 s on 32 vCPUs (AMD EPYC).", "ωB97X-D3(BJ) relaxation of a complex, its vibrations, and single points in four functionals, in PySCF (17 atoms): 2,042 s on 16 vCPUs (AMD EPYC)."]}